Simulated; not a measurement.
{"formula": "Mn2Al5Ge5", "space_group": "Cmcm", "property": "altermagnetism and spin splitting", "method": {"name": "r²SCAN", "program": "dft", "known_error": "Its classing of a given order agreed with a second analysis for all 137 antiferromagnets in our tests, so it is as sure as the calculated order and structure."}, "notes": ["The remaining notes are on the crystal's structure and ground state.", "r²SCAN can give a metal moments that are too large, or that the real one lacks, and can choose the wrong order."], "structure": {"cell": {"a": 5.402, "b": 12.721, "c": 11.461}, "sites": [["Mn", "8g", 0.2499, 0.1035, 0.25], ["Al", "4c", 0, 0.2831, 0.25], ["Al", "8f", 0, 0.0458, 0.6279], ["Al", "8f", 0, 0.3333, 0.5502], ["Ge", "4c", 0, 0.7768, 0.25], ["Ge", "8f", 0, 0.1565, 0.0601], ["Ge", "8f", 0, 0.4617, 0.1316]], "relaxed_in": "r²SCAN", "starting_structure": "a guess, made by putting other elements into another crystal's structure, and relaxing or resizing it with learned potentials"}, "values": {"is_altermagnet": false, "largest_spin_moment_within_a_sphere_μB": 2.98, "best_other_order_less_best_altermagnet_meV_per_magnetic_atom": -185}, "ground_state": {"method": "r²SCAN", "program": "dft", "energy_above_hull_meV_per_atom": 115, "magnetic_order": "antiferromagnetic"}, "notes_on_the_results": {"notes": ["In the calculated order, spins are parallel out to 5.40 Å, and opposed in all of the Mn–Mn pairs at 6.31 Å and in all at 6.36 Å. The real crystal's pattern can be another.", "It isn't an altermagnet, since a translation takes one spin's atoms to the other's, which makes the two spins' bands the same at every k-point. Of the orders that were searched, the best altermagnet lies 185 meV per Mn higher. That compares the best order of each sort on the structure and k-points of the search's rougher runs, and so leaves out what each gains by relaxing."]}}